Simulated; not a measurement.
{"property": "local vibrational modes of a defect", "host": "4H-SiC", "formula": "SiC", "defect": "Cl on a site of C paired with a vacancy of C", "symbol": "Cl_C–v_C", "charge": "+2", "space_group_of_the_host": "P6_3mc", "series": ["Local modes of Cl on a site of C paired with another defect, in 4H-SiC", "Local modes of Cl_C–v_C in 4H-SiC, by charge", "Local modes of Cl_C–v_C(+2) across hosts"], "method": "Every value is calculated by DFT, and not measured, in the plane-wave PAW program VASP 6.6.1, and is in the meta-GGA r²SCAN unless it's under another method's name. The cell has 96 sites, on the lattice of r²SCAN in our DFT code, with one mean-value k-point, a cutoff of 500 eV and the PAW files C_GW_new, Cl_GW and Si. Its charge has a uniform background, and its forces no correction for that. Each run began with a rough one in PBEsol, from neutral atoms, whose mismatch in charge can set off a BRMIX warning there. The form and spin that it starts from were the lowest at this charge in HSE06, in a search of many sites, shapes and spins in our DFT code, on an earlier build, in which this charge is stable for some Fermi levels. That leaves out states whose carrier spreads into the host's bands. Such a search misses a lower form in about 4% of cases. r²SCAN relaxed that start, and moved the light atom (Cl#1) by ±0.02 Å along three axes. The other force constants began as the perfect supercell's in r²SCAN, with guessed springs for new bonds. Those that a local mode needs were then calculated, by further moves along it, until at least 95% of it lay along calculated moves. That analysis is by our own code. To compare methods, the screened hybrid HSE06 and the GGAs PBEsol and RPBE were each set to relax the defect in that cell, and to move one light atom there along its stiffest axis. All keep that one lattice. Each method's own would change its values. There is no dispersion term, spin–orbit coupling, temperature or zero-point expansion of the lattice.", "lab_check": "For modes of heavier atoms, r²SCAN passed a check against 45 measured lines in semiconductors, with none in an oxide. It found no mode for one. Its harmonic values of the rest were 2.0% off on average and 9% at worst, and its changes between defects in one host were 8% off, with the right sign in 269 of the 270 that were over 3%. HSE06 was about 2% off, and PBEsol and RPBE 3 to 4% too low. Over both H and heavier atoms, 45 isotope shifts were 4.6% off. Most of the measured lines were read in abstracts, reviews and tables, and no mode in a gap of the host's bands was among them.", "known_error": "In 95 defects in oxides, nitrides and other crystals with wide gaps, a cell of about twice this size changed local modes by 0.5% on average and 2.6% at most, but for one that relaxed otherwise. A 2×2×2 k-mesh changed those of about 120 defects by 0.2% on average and 3% at most. Harder PAW files at 950 eV changed 115 defects' modes by 0.5% on average and 7% at most. Moving every atom changed three defects' by at most 0.2%. A mode near a band's edge can count as local in one cell and not in another, and one can be missed if it's weakly localised, above all in a gap, or if it lies mostly on a displaced neighbour. Under 1,000 cm⁻¹ HSE06's values, which come from its forces, are now and then rough. ", "definitions": "A local mode here lies outside the perfect crystal's phonon bands (over 1% above their top, or in a gap and 2.5% clear of them), and has at least 30% of its kinetic energy on the light atoms and their neighbours. The defect's other atoms may have modes of their own, which are given apart, and only where they were calculated and lie over 2% above the bands. The point group is that of the atoms within about 3 Å of the defect, to 0.05 Å. Modes that it makes degenerate are given as one, at their mean, since the cell's shape and its k-points can split them, and can lower the point group too. Wavenumbers are harmonic unless they're called anharmonic, and are for each element's commonest isotope. Whether a mode shows in infrared absorption or Raman scattering isn't calculated. A light atom's force constants and own wavenumbers are with every other atom held, along its three principal axes, and aren't lines of a spectrum. Its quartiles are those of the wavenumbers among which its kinetic energy along that axis is shared once all atoms move. Inside the host's bands these are rough, since they rest mostly on the perfect crystal's force constants, and are no sharp lines. A small v is a vacancy.", "structure_in_r²SCAN": {"shape": "One Cl lies on a 4-fold site of C, with 4 Si at 2.23 to 2.58 Å. A 4-fold site of C is empty, 3.10 Å from the Cl. Of the host's other atoms, these have drawn together: Si–Si from 3.08 to 2.30 Å.", "point_group": "C1", "atoms_Å": {"Cl#1": "0.000 0.000 0.000", "Si#2": "-1.801 -1.055 0.779", "Si#3": "0.005 2.113 0.776", "Si#4": "-0.008 0.014 -2.279", "Si#5": "2.397 -0.751 0.570"}, "largest_force_left_eV/Å": 0.007}, "electrons_in_r²SCAN": {"net_spin_μB": 1, "least_gap_within_one_spin_at_the_k_point_eV": 1.41, "energies_of_other_net_spins_above_it_unrelaxed_eV": {"3 μB": 1.84}}, "top_of_the_host's_phonon_bands_in_r²SCAN": "956 cm⁻¹, from the force constants of a perfect cell of 160 sites. Those lack the long-range field of the longest longitudinal optical waves, which may lie higher, or in a gap. Without that field a gap among the optical bands can also close, and a mode in it then isn't listed.", "local_modes": "In r²SCAN none was found about Cl#1, whose motion is shared among the host's own modes, or only weakly localised.", "light_atoms_in_r²SCAN": [{"atom": "Cl#1", "neighbours_Å": {"Si#2": 2.228, "Si#3": 2.251, "Si#4": 2.279, "Si#5": 2.576}, "principal_axes": [{"axis": "-0.45 -0.05 0.89", "force_constant_eV/Å²": 12.0, "own_wavenumber_cm⁻¹": 306, "quartiles_cm⁻¹": [230, 290, 350]}, {"axis": "0.47 0.83 0.29", "force_constant_eV/Å²": 11.8, "own_wavenumber_cm⁻¹": 303, "quartiles_cm⁻¹": [240, 280, 340]}, {"axis": "0.76 -0.55 0.35", "force_constant_eV/Å²": 9.15, "own_wavenumber_cm⁻¹": 267, "quartiles_cm⁻¹": [220, 230, 300]}]}], "own_wavenumber_of_Cl#1_along_its_stiffest_axis": {"by_method_cm⁻¹": {"r²SCAN": 306, "HSE06": 305, "PBEsol": 295, "RPBE": 299}, "methods'_range_as_%_of_their_mean": 3.6}, "bonds_by_method_Å": {"mean from Cl#1 to Si#2, Si#3 and Si#4": {"r²SCAN": 2.252, "HSE06": 2.254, "PBEsol": 2.26, "RPBE": 2.262}}, "host_crystal": {"primitive_cell_Å": ["3.0779 0.0000 0.0000", "-1.5390 2.6655 0.0000", "0.0000 0.0000 10.0772"], "supercell_matrices": {"96 sites": [[4, 2, 0], [-2, 2, 0], [1, 2, 1]]}}, "run_times": ["r²SCAN relaxation, force constants and local modes, in VASP, in the small cell (95 atoms): 1,542 s on 16 vCPUs (AMD EPYC).", "HSE06 relaxation and displacements, in VASP, in the small cell (95 atoms): 1,725 s on 32 vCPUs (Intel Xeon).", "PBEsol relaxation and displacements, in VASP, in the small cell (95 atoms): 542 s on 16 vCPUs (AMD EPYC).", "RPBE relaxation and displacements, in VASP, in the small cell (95 atoms): 634 s on 16 vCPUs (Intel Xeon).", "r²SCAN single point at another spin, in VASP, in the small cell (95 atoms): 133 s on 16 vCPUs (Intel Xeon)."]}